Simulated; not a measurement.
{"series": "Single impacts of Ar at 50 eV on bare Si(100), with buckled dimers (p(2×2)), after adding 13.5 F per nm², aimed at point 2 of an evenly scattered sequence", "what_changes": "the angle from the normal", "about": "These values are gathered from the members' own records, and the series may have further members that aren't given here. A pair of members is compared in the methods that have both. The methods disagree on it if two put it in opposite orders, each by more than any stated margin, and it's otherwise too close to tell if one is within that margin. Signs are counted likewise. A percentage is null where the mean size is within the margin. Agreement between methods doesn't show that they're right.", "quantities": [{"quantity": "the share of its energy that the projectile takes away, in %", "methods_and_checks": ["Each value is from one trajectory of a neutral atom into a slab at rest, by Born–Oppenheimer dynamics in VASP in the functional that is named. It hasn't been checked against measurements. The periodic cells are small, which can change what leaves and the damage. Such cells were tested against much larger ones with Ar, on a learned potential. Where either cell lost an atom off its top, both lost as many in about 70%. The counts of broken bonds differed by 28% of their mean. Bonds are judged by distance."], "members": [{"member": "0°", "note": "In r²SCAN: The Ar hasn't left by the end, when it's 0.5 Å beneath the host's top, with 0.3 eV of kinetic energy. Once relaxed it lies 2.2 Å above the host's top, 3.30 Å from the nearest F. Knocked off the top: SiF₂. Once relaxed, atoms of the slab that have moved by over 1 Å: 1 Si and 3 F (the deepest began 0.8 Å beneath the host's top), of which 1 took a like atom's place (1 with no change of bonds, as when a group turns). The furthest move is 6.95 Å. Bonds between its remaining atoms that are broken: 1 Si–Si and 1 Si–F. New ones: 2 Si–F (1.78 to 1.80 Å). Its own record lists a doubt."}, {"member": "30°", "note": "In r²SCAN: The Ar is reflected, and keeps 2.47 eV (4.9% of its energy). Knocked off the top: SiF₂. Once relaxed, atoms of the slab that have moved by over 1 Å: 2 Si and 9 F (the deepest began 1.0 Å beneath the host's top), of which 3 took a like atom's place (2 with no change of bonds, as when a group turns). The furthest move is 5.17 Å. Bonds between its remaining atoms that are broken: 4 Si–Si and 3 Si–F. New ones: 4 Si–F and 3 Si–Si (1.59 to 2.46 Å). Its own record lists a doubt.", "r²SCAN": 4.9}, {"member": "55°", "note": "In r²SCAN: The Ar is reflected, and keeps 2.75 eV (5.5% of its energy). Knocked clear, but skimming along the surface, with its fate open: F. Once relaxed, atoms of the slab that have moved by over 1 Å: 3 Si and 4 F (the deepest began 2.1 Å beneath the host's top), of which 2 took a like atom's place (1 with no change of bonds, as when a group turns). The furthest move is 4.06 Å. Bonds between its remaining atoms that are broken: 6 Si–Si and 1 Si–F. New ones: 10 Si–Si and 1 Si–F (1.59 to 2.46 Å). Its own record lists a doubt.", "r²SCAN": 5.5}, {"member": "75°", "note": "In r²SCAN: The Ar is reflected, and keeps 28.37 eV (56.7% of its energy). Nothing else leaves within 554 fs. Once relaxed, atoms of the slab that have moved by over 1 Å: 1 F (it began 0.7 Å above the host's top). The furthest move is 10.87 Å. Bonds between its remaining atoms that are broken: 1 Si–F and 1 Si–Si. New ones: 2 Si–F (1.73 to 1.77 Å). Its own record lists a doubt.", "r²SCAN": 56.7}]}, {"quantity": "the projectile's greatest depth beneath the host's highest atom, in Å", "methods_and_checks": ["Each value is from one trajectory of a neutral atom into a slab at rest, by Born–Oppenheimer dynamics in VASP in the functional that is named. It hasn't been checked against measurements."], "members": [{"member": "0°", "note": "Its own record lists a doubt.", "r²SCAN": 3.04}, {"member": "30°", "note": "Its own record lists a doubt.", "r²SCAN": 1.72}, {"member": "55°", "note": "Its own record lists a doubt.", "r²SCAN": -0.09}, {"member": "75°", "note": "Its own record lists a doubt.", "r²SCAN": -1.7}]}, {"quantity": "the greatest kinetic energy of any of the slab's atoms, in eV", "methods_and_checks": ["Each value is from one trajectory of a neutral atom into a slab at rest, by Born–Oppenheimer dynamics in VASP in the functional that is named. It hasn't been checked against measurements."], "members": [{"member": "0°", "note": "Its own record lists a doubt.", "r²SCAN": 10.22}, {"member": "30°", "note": "Its own record lists a doubt.", "r²SCAN": 14.94}, {"member": "55°", "note": "Its own record lists a doubt.", "r²SCAN": 10.98}, {"member": "75°", "note": "Its own record lists a doubt.", "r²SCAN": 17.5}]}, {"quantity": "the potential energy at the step with the greatest force on the projectile, in eV", "methods_and_checks": ["Single points in VASP on structures from one r²SCAN trajectory for each member, counted from the slab at rest and the projectile far away. All the methods share those structures, and what an impact leaves is partly chance, so their agreement doesn't make a jump between members a trend. No such energy has been checked against a measurement."], "members": [{"member": "0°", "note": "Its own record lists a doubt.", "r²SCAN": 9.02, "r²SCAN+rVV10": 8.85, "PBEsol": 8.47, "RPBE": 9.72}, {"member": "30°", "note": "Its own record lists a doubt.", "r²SCAN": 22.09, "r²SCAN+rVV10": 21.9, "PBEsol": 21.12, "RPBE": 22.7}, {"member": "55°", "note": "Its own record lists a doubt.", "r²SCAN": 22.41, "r²SCAN+rVV10": 22.19, "PBEsol": 20.92, "RPBE": 22.72}, {"member": "75°", "note": "Its own record lists a doubt.", "r²SCAN": 11.03, "r²SCAN+rVV10": 10.89, "PBEsol": 10.37, "RPBE": 11.37}], "agreement": {"margin": 0.2, "all methods": {"on_each_member's_sign": {"agree": 4, "disagree": 0}, "on_each_pair's_order": {"agree": 5, "disagree": 0, "too_close_to_tell": 1}}, "r²SCAN+rVV10 against r²SCAN": {"on_each_member's_sign": {"agree": 4, "disagree": 0}, "on_each_pair's_order": {"agree": 6, "disagree": 0}, "mean_difference": -0.18, "mean_absolute_difference_as_percent_of_the_mean_size": 1.1, "mean_absolute_difference_in_changes_between_members_as_percent_of_their_mean_size": 0.5}, "PBEsol against r²SCAN": {"on_each_member's_sign": {"agree": 4, "disagree": 0}, "on_each_pair's_order": {"agree": 5, "disagree": 0, "too_close_to_tell": 1}, "mean_difference": -0.917, "mean_absolute_difference_as_percent_of_the_mean_size": 5.7, "mean_absolute_difference_in_changes_between_members_as_percent_of_their_mean_size": 6.1}, "RPBE against r²SCAN": {"on_each_member's_sign": {"agree": 4, "disagree": 0}, "on_each_pair's_order": {"agree": 5, "disagree": 0, "too_close_to_tell": 1}, "mean_difference": 0.49, "mean_absolute_difference_as_percent_of_the_mean_size": 3.0, "mean_absolute_difference_in_changes_between_members_as_percent_of_their_mean_size": 2.8}}}, {"quantity": "the lasting energy of the relaxed slab and of all that left it, in eV", "methods_and_checks": ["Single points in VASP on structures from one r²SCAN trajectory for each member, counted from the slab at rest and the projectile far away. All the methods share those structures, and what an impact leaves is partly chance, so their agreement doesn't make a jump between members a trend. No such energy has been checked against a measurement. The periodic cells are small, which can change what leaves and the damage. Such cells were tested against much larger ones with Ar, on a learned potential. Where either cell lost an atom off its top, both lost as many in about 70%. The counts of broken bonds differed by 28% of their mean. Bonds are judged by distance."], "members": [{"member": "0°", "note": "One k-point couples the damage to its periodic images, so each method's value includes +0.37 eV, by which a shifted 2×2 mesh changes r²SCAN's on the same structures. Its own record lists a doubt.", "r²SCAN": 6.31, "r²SCAN+rVV10": 6.53, "PBEsol": 5.47, "RPBE": 4.78}, {"member": "30°", "note": "One k-point couples the damage to its periodic images, so each method's value includes +0.13 eV, by which a shifted 2×2 mesh changes r²SCAN's on the same structures. Its own record lists a doubt.", "r²SCAN": 5.59, "r²SCAN+rVV10": 5.83, "PBEsol": 5.24, "RPBE": 4.83}, {"member": "55°", "note": "It's left out, since something that couldn't get away along the normal was taken out. Its own record lists a doubt."}, {"member": "75°", "note": "One k-point couples the damage to its periodic images, so each method's value includes +0.17 eV, by which a shifted 2×2 mesh changes r²SCAN's on the same structures. Its own record lists a doubt.", "r²SCAN": 3.29, "r²SCAN+rVV10": 3.27, "PBEsol": 2.97, "RPBE": 3.19}], "agreement": {"margin": 0.3, "all methods": {"on_each_member's_sign": {"agree": 3, "disagree": 0}, "on_each_pair's_order": {"agree": 2, "disagree": 0, "too_close_to_tell": 1}}, "r²SCAN+rVV10 against r²SCAN": {"on_each_member's_sign": {"agree": 3, "disagree": 0}, "on_each_pair's_order": {"agree": 3, "disagree": 0}, "mean_difference": 0.147, "mean_absolute_difference_as_percent_of_the_mean_size": 3.2, "mean_absolute_difference_in_changes_between_members_as_percent_of_their_mean_size": 8.6}, "PBEsol against r²SCAN": {"on_each_member's_sign": {"agree": 3, "disagree": 0}, "on_each_pair's_order": {"agree": 2, "disagree": 0, "too_close_to_tell": 1}, "mean_difference": -0.503, "mean_absolute_difference_as_percent_of_the_mean_size": 9.9, "mean_absolute_difference_in_changes_between_members_as_percent_of_their_mean_size": 17.2}, "RPBE against r²SCAN": {"on_each_member's_sign": {"agree": 3, "disagree": 0}, "on_each_pair's_order": {"agree": 2, "disagree": 0, "too_close_to_tell": 1}, "mean_difference": -0.797, "mean_absolute_difference_as_percent_of_the_mean_size": 15.7, "mean_absolute_difference_in_changes_between_members_as_percent_of_their_mean_size": 47.4}}}]}